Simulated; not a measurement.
{"material": "amorphous Sb₁₅Ge₅Te₅₄.₄Se₂₅.₆", "family": "chalcogenide glasses", "design": {"Ge": 5, "As": 0, "Sb": 15, "Si": 0, "Ga": 0, "chalcogens": {"Te": 68, "Se": 32}}, "nominal_atomic_percent": {"Sb": 15, "Ge": 5, "Te": 54.4, "Se": 25.6}, "method": "One small cell of this glass, which a learned potential quenched from the melt. r²SCAN-D3 in the DFT code relaxed the atoms without spin, in a cell whose volume the potential had set, and HSE06 was run on the result. A gap lies between a cell's highest filled and lowest empty levels at Γ. The gap without tail states leaves about four orbitals per hundred atoms out of each band. The formation energy is from the elements' crystals, with no correction. The quench is many orders of magnitude faster than any real melt's, and the glass has no hydrogen or pores, so a deposited film may be denser or lighter. This composition may crystallise or unmix when it is really melted. In tests r²SCAN-D3 lowered the potential's resting cells by 20 to 75 meV/atom, so the potential's structures are approximate.", "check_against_measurements": "None of these values has been checked against measurements.", "atoms_in_the_cell": {"Ge": 4, "Sb": 12, "Se": 20, "Te": 43}, "shows_crystalline_order": false, "formation_energy_ev_per_atom": -0.019, "r2scan_gap_ev": 0.316, "r2scan_gap_without_tail_states_ev": 1.092, "hse06_gap_ev": 0.462, "hse06_gap_without_tail_states_ev": 1.429, "relaxation": {"converged": true, "steps": 32, "energy_change_ev": -4.521, "largest_force_left_ev_per_angstrom": 0.033}, "structure_from_the_learned_potential": {"cubic_cell_side_angstrom": 13.894, "positions_angstrom": {"Ge": [[5.982, 12.786, 6.413], [4.516, 13.528, 1.5], [4.93, 10.928, 4.06], [0.584, 0.292, 13.012]], "Sb": [[2.475, 3.373, 0.375], [6.28, 1.814, 3.962], [12.892, 3.838, 4.565], [8.019, 9.179, 4.276], [5.301, 9.126, 13.775], [2.465, 6.55, 3.004], [3.605, 7.473, 10.981], [7.899, 1.232, 13.172], [3.268, 11.244, 11.368], [10.901, 3.389, 12.21], [11.652, 7.051, 3.247], [9.47, 7.332, 7.072]], "Se": [[5.387, 8.625, 3.902], [6.0, 7.373, 11.986], [5.836, 11.174, 12.341], [1.984, 5.96, 0.511], [6.863, 13.455, 1.303], [2.715, 8.963, 13.019], [10.75, 10.12, 1.189], [3.874, 9.539, 9.479], [5.875, 1.256, 6.477], [7.563, 9.096, 6.957], [7.044, 12.111, 4.335], [3.632, 11.369, 2.097], [12.659, 6.26, 5.494], [10.157, 13.781, 13.487], [8.828, 2.613, 10.932], [7.899, 5.519, 8.204], [12.301, 4.796, 2.105], [3.92, 11.619, 6.098], [3.872, 1.045, 3.287], [0.481, 11.233, 10.921]], "Te": [[2.716, 7.839, 6.193], [5.547, 6.614, 7.821], [1.488, 6.319, 8.156], [0.223, 0.707, 3.474], [9.632, 3.228, 5.028], [8.791, 6.339, 4.366], [13.758, 11.759, 13.433], [13.156, 2.87, 7.439], [10.671, 11.608, 7.085], [10.105, 12.239, 11.437], [13.677, 6.076, 12.181], [3.477, 13.527, 9.433], [4.144, 4.181, 7.907], [10.21, 0.346, 5.612], [9.309, 5.191, 13.768], [0.685, 9.559, 5.221], [1.836, 4.012, 4.099], [12.093, 8.268, 13.341], [0.574, 13.34, 6.049], [8.489, 9.012, 1.263], [0.417, 10.554, 8.092], [5.438, 4.483, 4.55], [5.686, 5.699, 2.064], [13.132, 8.14, 8.819], [10.142, 13.646, 2.928], [13.434, 2.065, 0.735], [9.824, 7.821, 11.809], [1.846, 1.658, 7.103], [4.683, 3.608, 10.598], [2.031, 3.738, 11.418], [8.948, 2.881, 1.412], [6.079, 0.202, 10.013], [12.624, 12.407, 2.612], [5.38, 3.701, 0.183], [10.51, 9.413, 9.502], [10.301, 3.767, 7.721], [13.539, 1.343, 10.769], [7.186, 11.99, 8.58], [10.961, 9.88, 4.969], [3.284, 0.345, 13.15], [11.475, 13.724, 9.56], [0.341, 8.544, 2.502], [11.872, 5.199, 10.211]]}}, "structure_relaxed_by_dft": {"cubic_cell_side_angstrom": 13.894, "positions_angstrom": {"Ge": [[6.22, 12.811, 6.209], [4.159, 13.547, 1.683], [4.901, 10.875, 4.083], [0.55, 0.152, 13.109]], "Sb": [[2.345, 3.48, 0.484], [6.181, 1.87, 3.342], [12.776, 3.99, 4.466], [8.003, 8.882, 4.595], [5.421, 9.367, 0.034], [2.466, 6.91, 2.314], [3.775, 7.491, 10.945], [7.9, 1.066, 12.821], [3.674, 11.284, 11.263], [10.663, 3.658, 12.083], [11.354, 7.12, 3.136], [9.372, 7.689, 7.751]], "Se": [[5.259, 8.565, 4.034], [5.912, 7.245, 12.461], [6.104, 11.324, 12.44], [2.005, 6.015, 13.802], [6.506, 13.714, 1.536], [2.881, 9.391, 12.906], [10.613, 10.164, 1.135], [4.333, 9.547, 9.443], [6.462, 1.243, 5.971], [7.435, 9.27, 7.146], [7.168, 11.743, 4.258], [3.532, 11.305, 2.167], [12.05, 6.281, 5.485], [10.037, 13.584, 13.334], [8.757, 2.475, 10.75], [7.861, 6.48, 9.559], [11.981, 4.75, 2.141], [4.007, 11.884, 6.026], [3.664, 1.146, 3.445], [0.494, 11.107, 10.98]], "Te": [[2.704, 7.64, 6.035], [5.56, 6.586, 8.427], [1.343, 6.126, 7.897], [13.879, 1.045, 3.225], [9.905, 2.681, 4.821], [8.409, 5.826, 4.841], [13.487, 11.623, 13.286], [12.534, 3.079, 8.018], [11.967, 10.983, 7.552], [9.992, 12.025, 11.291], [13.351, 5.99, 11.601], [3.214, 13.844, 9.116], [5.225, 3.861, 8.233], [10.264, 13.827, 5.438], [8.926, 5.317, 13.479], [0.789, 9.357, 5.019], [2.06, 4.427, 3.517], [11.748, 8.259, 13.501], [13.82, 0.672, 6.565], [8.245, 9.349, 1.502], [0.853, 10.51, 7.874], [5.733, 5.054, 4.436], [5.648, 5.859, 1.695], [0.515, 8.191, 9.667], [10.245, 12.998, 2.812], [13.284, 2.01, 0.573], [9.406, 7.981, 12.032], [2.33, 1.877, 7.188], [4.881, 3.49, 10.968], [2.087, 3.544, 11.256], [9.138, 2.74, 0.89], [5.879, 0.384, 9.63], [12.943, 12.419, 2.774], [5.331, 3.431, 0.491], [10.756, 9.283, 9.742], [9.832, 2.684, 7.658], [0.052, 1.233, 10.769], [7.317, 12.168, 8.451], [10.874, 9.687, 5.124], [3.216, 0.248, 13.22], [11.71, 13.406, 9.63], [13.85, 8.396, 2.354], [11.37, 5.344, 9.785]]}}, "run_times": ["a learned potential's quench at 0.5 K/ps in LAMMPS, 4 melts to a run, 4 runs (399 to 401 atoms): 4,050 to 5,457 s each on 4 vCPUs (AMD EPYC, Intel Xeon).", "a learned potential's quench of 6 small cells in LAMMPS (79 atoms): 247 s on 4 vCPUs (AMD EPYC).", "r²SCAN-D3 relaxation, 6 runs (79 to 81 atoms): 224 to 988 s each on 16 vCPUs (AMD EPYC, Intel Xeon).", "r²SCAN-D3 single point, 6 runs (79 to 81 atoms): 9 to 31 s each on 16 vCPUs (AMD EPYC, Intel Xeon).", "HSE06 single point, 6 runs (79 to 81 atoms): 36 to 56 s each on 16 vCPUs (AMD EPYC, Intel Xeon)."]}